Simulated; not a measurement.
{"material": "Fd-3m PrMg₂(110) on R-3c AlF₃(11-20)", "family": "metals on semiconductors and insulators", "design": {"substrate": "AlF3", "film": "PrMg2", "fit": 1}, "method": "One abrupt interface between two stoichiometric slabs in vacuum, at 0 K, with the film strained to the substrate. Indices are on the axes of each space group's standard setting. Each crystal was relaxed beforehand in r²SCAN+rVV10 in VASP. The learned potential PET-MAD ranked its faces and endings, and with D3 chose the arrangement, and but for magnetic metals and some other magnets set the film's thinning and inner displacements and each slab's far face, which DFT holds as they are. r²SCAN+rVV10 in our DFT code (PAW, 480 eV, dipole correction) relaxed up to 6 Å on each side of the interface, and the same atoms of each slab alone, for up to three pairs of endings. The values are those of the pair with the highest work of separation less the cost of its two cuts, which is the potential's less what the bare slabs gain in DFT. Band edges are those of the unstrained bulk crystals in HSE06, plus any spin–orbit shift from r²SCAN in VASP, lined up by the atoms' potentials in each slab's middle, and followed to the interface along any field there.", "check_against_measurements": {"summary": "The barriers were compared with published measurements on 249 pairs, whatever face was measured and with a pair's two barriers related by its measured gap, and were 0.45 eV off for electrons and 0.53 for holes (root mean square), with the largest misses on wide gaps. Their differences between two substrates under one metal beat predicting none, though for electrons only narrowly without the gaps of over 5 eV, but those between two metals on one substrate didn't: they were 0.44 eV off against 0.38, though 70% of those measured at 0.2 eV or more had the right sign. The works were compared with those of 62 pairs, mostly from liquid drops on ceramics or glass and then raised by 28% (the median by which the solid metals' calculated surface energies exceed their liquids' measured surface tensions), and were 0.76 J/m² too high on average, most of all on nitrides, SiC and diamond, and their differences were worse than predicting none (1.04 against 0.54 J/m²). The dipole is unchecked. Where two metals' barriers were calculated to differ by 0.65 eV or more, the measured difference was typically a third of that, so a ranking of metals is the calculation's, and may not hold in real contacts. The 25 electron barriers that were calculated at 0.6 eV or less, with 1.5 eV or more for holes, were 0.5 eV too low on average. About a fifth of the library was added after this comparison: most of its magnets, ordered alloys and semimetals, every crystal of over 24 atoms, and those with Pr, Nd or a noble gas. Eleven electron barriers with those metals, seven of them Cr's, were then 0.77 eV off, or 0.43 without Cr on BN, which was 2.2 eV too low. Three more were stopped unfinished.", "properties": {"electron barrier": {"bar": "missed, with an error in a change of substrate of 0.63 eV, against a bar of 0.40 and 1.31 for predicting no change", "least_change_taken_as_resolved": "0.65 eV"}, "hole barrier": {"bar": "missed, with an error in a change of substrate of 0.80 eV, against a bar of 0.40 and 1.71 for predicting no change", "least_change_taken_as_resolved": "0.8 eV"}}, "failed": {"a barrier's change between two metals on one substrate": "an error of 0.44 eV, against a bar of 0.40 and 0.38 for predicting no change", "work of separation": "an error in a change of 1.04 J/m², against a bar of 0.45 and 0.54 for predicting no change"}}, "known_limit": "Against measurements of liquid metals on crystals with a gap, this method's works of separation did worse than predicting no change. They are those of ideal, clean faces, and can be many times the measured ones, above all on diamond, SiC and nitrides. Our DFT code often warns that a k-mesh, which is shifted off Γ, lacks the crystal's symmetry. For 107 bulk crystals with that warning, the HSE06 gaps were within 0.1 eV of VASP's. Its effect on the slabs is untested.", "warnings": ["The 4f electrons of Pr are held in the core, as for a trivalent atom, by pslibrary's PAW files with an added f projector that was set by agreement with VASP.", "Nothing tests how far the two crystals would react in time, or whether this interface could be grown. Other faces, endings or oxygen contents can give very different values."], "caution": "Some of these results are doubtful; see the notes after them.", "substrate": {"formula": "AlF3", "space_group": "R-3c", "lattice_lengths_A": [4.795, 4.795, 12.48], "face": "(11-20)", "cells_in_the_ending": 1, "outer_planes_before_relaxing": "F₂, F at 0.5 Å, Al₂ at 1.0 Å, F at 1.4 Å", "on_the_relaxed_bare_face": "each element's outermost atom lies at a depth of 0.0 Å for F and 1.4 Å for Al", "hse06_gap_eV": 10.75, "r2scan_rvv10_gap_without_spin_orbit_coupling_eV": 9.22, "spin_orbit_coupling_included": false, "bare_ionisation_energy_eV": 13.93, "bare_electron_affinity_eV": 3.18}, "film": {"formula": "PrMg2", "space_group": "Fd-3m", "lattice_lengths_A": [8.689, 8.689, 8.689], "face": "(110)", "cells_in_the_ending": 1, "outer_planes_before_relaxing": "Pr₂Mg₂, Mg₂ at 1.5 Å", "on_the_relaxed_bare_face": "each element's outermost atom lies at a depth of 0.0 Å for Mg and 0.1 Å for Pr", "note": "The lattice lengths are the unstrained crystal's, and the bare levels the strained film's.", "bare_work_function_eV": 3.24}, "fit": "2 cells of PrMg₂(110) on 3 of AlF₃(11-20), with [001] along [1-102], in 103.6 Å² and 240 atoms; the film is strained by +1.6% and −4.4% in the plane and +1.5% along its normal", "values": {"electron_barrier_eV": 2.08, "hole_barrier_eV": 8.67, "work_of_separation_J_per_m2": 0.86, "shortest_distance_across_A": 1.98, "interface_dipole_eV": -2.02}, "standard_errors": {}, "definitions": {"electron_barrier_eV": "The substrate's conduction edge less the Fermi level.", "hole_barrier_eV": "The Fermi level less the substrate's valence edge.", "work_of_separation_J_per_m2": "The energy to part the interface into two relaxed slabs, with the film still strained.", "shortest_distance_across_A": "The shortest distance between an atom of the substrate and one of the film.", "interface_dipole_eV": "How far joining raises the film's levels against the substrate's, from where a common vacuum level puts them."}, "search": ["the learned potential PET-MAD, with D3's dispersion, relaxed 30 placings of 3 pairs of endings, and has a work of separation of 1.06 J/m² for this one", "AlF₃ ends, before relaxing and in one cell of its face, in F₂, F at 0.5 Å, Al₂ at 1.0 Å, F at 1.4 Å", "PrMg₂ ends, before relaxing and in one cell of its face, in Pr₂Mg₂, Mg₂ at 1.5 Å", "the potential has no spin, and was given La in place of Pr"], "other_endings": ["in the same DFT with PrMg₂ ending in Mg₂, Pr₂Mg₂ at 1.5 Å, which ranks 0.10 J/m² behind: electron barrier 2.89 eV, hole barrier 7.85 eV, dipole −2.42 eV and work of separation 0.75 J/m², with a bare work function of 3.66 eV for PrMg₂ and Mg–F nearest across (its joined cell's furthest atom, of Mg, moved 0.44 Å)", "in the same DFT with PrMg₂ ending in Mg, Pr₂Mg₂ at 1.5 Å (the cut goes through a plane of Mg₂, and leaves it partly filled, with Mg), which ranks 0.10 J/m² behind: electron barrier 2.17 eV, hole barrier 8.57 eV, dipole −1.75 eV and work of separation 0.77 J/m², with a bare work function of 3.60 eV for PrMg₂ and Mg–F nearest across (its joined cell's furthest atom, of F, moved 1.98 Å; less sure, for a rearranged joined cell)"], "bonding": "shortest distance across 1.98 Å (Mg–F, the film's atom first); contacts within 1.17 times their covalent radii and 0.7 Å of both atoms' shortest: Mg–F 2.9 per nm² at 1.98–2.11 Å, Pr–F 8.7 per nm² at 2.43–2.80 Å, Mg–Al 1.0 per nm² at 2.89 Å", "structure": {"cell_A": [[5.392, 6.914, 0.0], [-9.598, 6.914, 0.0], [0.0, 0.0, 46.08]], "symbols": "F F F Al Al F F F F F F Al Al F F F F F F Al Al F F F F F F Al Al F F F F F F Al Al F F F F F F Al Al F F F F F F Al Al F F F F F F Al Al F F F F F F Al Al F F F F F F Al Al F F F F F F Al Al F F F F F F Al Al F F F F F F Al Al F F F F F F Al Al F F F F F F Al Al F F F F F F Al Al F F F F F F Al Al F F F F F F Al Al F F F F F F Al Al F F F F F F Al Al F F F F F F Al Al F F F F F F Al Al F F F F F F Al Al F F F F F F Al Al F F F Mg Mg Pr Pr Mg Mg Mg Mg Pr Pr Mg Mg Mg Mg Pr Pr Mg Mg Mg Mg Pr Pr Mg Mg Mg Mg Pr Pr Mg Mg Mg Mg Pr Pr Mg Mg Mg Mg Pr Pr Mg Mg Mg Mg Pr Pr Mg Mg", "substrate_atoms": 192, "positions_from_the_learned_potential_A": [[-1.37, 9.85, 7.11], [-2.99, 7.42, 7.28], [-7.17, 5.19, 8.14], [-2.15, 6.93, 8.62], [-1.87, 10.36, 8.58], [-1.96, 8.64, 9.23], [-3.42, 10.67, 9.4], [-5.57, 6.61, 9.41], [-8.14, 6.53, 10.03], [-0.84, 10.73, 9.96], [0.51, 8.64, 10.47], [-4.78, 3.45, 10.93], [0.37, 6.92, 10.93], [-4.71, 5.18, 11.4], [-1.12, 7.25, 11.87], [-2.89, 10.03, 11.87], [-0.41, 10.02, 12.38], [-3.61, 7.25, 12.4], [-7.2, 5.19, 12.85], [-2.1, 6.91, 13.34], [-1.91, 10.37, 13.34], [-2.0, 8.64, 13.82], [-3.39, 10.72, 14.29], [-5.62, 6.56, 14.29], [-8.12, 6.56, 14.78], [-0.89, 10.72, 14.78], [0.49, 8.64, 15.25], [-4.8, 3.46, 15.73], [0.4, 6.91, 15.73], [-4.7, 5.19, 16.22], [-1.09, 7.26, 16.69], [-2.92, 10.02, 16.69], [-0.42, 10.02, 17.17], [-3.58, 7.26, 17.17], [-7.2, 5.19, 17.65], [-2.1, 6.91, 18.13], [-1.91, 10.37, 18.13], [-2.0, 8.64, 18.62], [-3.39, 10.72, 19.09], [-5.62, 6.56, 19.09], [-8.12, 6.56, 19.57], [-0.89, 10.72, 19.57], [0.49, 8.64, 20.04], [-4.8, 3.46, 20.53], [0.4, 6.91, 20.53], [-4.7, 5.19, 21.06], [-1.08, 7.26, 21.53], [-2.92, 9.99, 21.49], [-0.43, 10.06, 22.03], [-3.58, 7.23, 22.04], [-1.88, 12.12, 22.46], [-2.04, 6.93, 22.97], [-1.98, 10.38, 22.92], [-1.98, 8.66, 23.48], [-3.43, 10.7, 23.95], [-5.59, 6.51, 23.84], [-7.99, 6.64, 24.47], [-0.98, 10.85, 24.39], [0.55, 8.66, 24.84], [-4.41, 10.45, 25.54], [-4.61, 6.88, 25.22], [-4.23, 12.3, 25.81], [-1.18, 7.34, 26.41], [-2.81, 10.24, 26.37], [-6.37, 9.85, 7.11], [-7.99, 7.42, 7.28], [2.83, 5.19, 8.14], [-7.15, 6.93, 8.62], [-6.87, 10.36, 8.58], [-6.95, 8.64, 9.23], [1.18, 3.76, 9.4], [4.42, 6.61, 9.41], [1.86, 6.53, 10.03], [-5.83, 10.73, 9.96], [-4.49, 8.64, 10.47], [-4.38, 10.36, 10.93], [-4.62, 6.92, 10.93], [-4.31, 12.09, 11.4], [-6.11, 7.25, 11.87], [1.71, 3.12, 11.87], [-5.41, 10.02, 12.38], [-8.61, 7.25, 12.4], [2.8, 5.19, 12.85], [-7.1, 6.91, 13.34], [2.7, 3.46, 13.34], [-7.0, 8.64, 13.82], [1.21, 3.81, 14.29], [4.38, 6.56, 14.29], [1.88, 6.56, 14.78], [-5.89, 10.72, 14.78], [-4.5, 8.64, 15.25], [-4.4, 10.37, 15.73], [-4.6, 6.91, 15.73], [-4.3, 12.1, 16.22], [-6.08, 7.26, 16.69], [1.68, 3.11, 16.69], [-5.42, 10.02, 17.17], [-8.58, 7.26, 17.17], [2.8, 5.19, 17.65], [-7.1, 6.91, 18.13], [2.7, 3.46, 18.13], [-7.0, 8.64, 18.62], [1.21, 3.81, 19.09], [4.38, 6.56, 19.09], [1.88, 6.56, 19.57], [-5.89, 10.72, 19.57], [-4.5, 8.64, 20.04], [-4.4, 10.37, 20.53], [-4.6, 6.91, 20.53], [-4.3, 12.1, 21.06], [-6.09, 7.29, 21.48], [1.68, 3.08, 21.53], [-5.37, 10.0, 22.0], [-8.62, 7.29, 22.03], [2.78, 5.17, 22.4], [-7.1, 6.94, 22.88], [-6.83, 10.37, 22.91], [-6.94, 8.64, 23.45], [1.31, 3.9, 23.91], [4.35, 6.46, 23.76], [1.9, 6.53, 24.42], [-5.87, 10.7, 24.43], [-4.43, 8.61, 25.11], [0.23, 3.38, 25.13], [-0.02, 0.05, 25.02], [0.1, 4.99, 25.91], [-5.85, 7.01, 26.46], [0.98, 2.68, 26.54], [-1.77, 2.94, 7.11], [2.01, 7.42, 7.28], [-2.17, 5.19, 8.14], [2.84, 6.93, 8.62], [-2.27, 3.44, 8.58], [-2.35, 1.73, 9.23], [-3.82, 3.76, 9.4], [-0.57, 6.61, 9.41], [-3.14, 6.53, 10.03], [-1.23, 3.81, 9.96], [0.11, 1.72, 10.47], [0.22, 3.45, 10.93], [5.37, 6.92, 10.93], [0.29, 5.18, 11.4], [3.88, 7.25, 11.87], [-3.29, 3.12, 11.87], [-0.81, 3.11, 12.38], [1.39, 7.25, 12.4], [-2.2, 5.19, 12.85], [2.89, 6.91, 13.34], [-2.3, 3.46, 13.34], [-2.4, 1.73, 13.82], [-3.78, 3.81, 14.29], [-0.62, 6.56, 14.29], [-3.12, 6.56, 14.78], [-1.28, 3.81, 14.78], [0.1, 1.73, 15.25], [0.2, 3.46, 15.73], [-0.0, 0.0, 15.73], [0.3, 5.19, 16.22], [3.91, 7.26, 16.69], [-3.32, 3.11, 16.69], [-0.82, 3.11, 17.17], [1.41, 7.26, 17.17], [-2.2, 5.19, 17.65], [2.89, 6.91, 18.13], [-2.3, 3.46, 18.13], [-2.4, 1.73, 18.62], [-3.78, 3.81, 19.09], [-0.62, 6.56, 19.09], [-3.12, 6.56, 19.57], [-1.28, 3.81, 19.57], [0.1, 1.73, 20.04], [0.2, 3.46, 20.53], [-0.0, 0.0, 20.53], [0.29, 5.18, 21.06], [3.88, 7.28, 21.48], [-3.31, 3.1, 21.5], [-0.77, 3.1, 22.04], [1.35, 7.28, 22.01], [-2.15, 5.17, 22.57], [2.82, 6.89, 22.88], [-2.28, 3.41, 22.9], [2.98, 8.61, 23.43], [-3.76, 3.8, 23.91], [-0.59, 6.57, 24.02], [-3.05, 6.6, 24.49], [-1.38, 3.67, 24.5], [0.17, 1.73, 24.42], [0.47, 10.37, 25.15], [0.46, 6.92, 25.53], [-4.46, 5.12, 25.83], [-0.93, 0.7, 26.32], [-0.07, 10.08, 26.78], [1.58, 4.62, 38.97], [-3.6, 2.64, 38.97], [3.58, 6.97, 37.46], [-0.21, 7.22, 37.46], [-3.42, 5.37, 37.5], [-1.01, 3.64, 37.52], [-3.56, 2.76, 35.92], [1.54, 4.52, 35.92], [-1.52, 5.27, 34.38], [-0.5, 2.01, 34.38], [1.69, 7.1, 34.36], [-0.72, 8.82, 34.36], [1.54, 4.53, 32.83], [-3.57, 2.77, 32.81], [3.61, 7.07, 31.06], [-0.27, 7.24, 31.17], [-3.43, 5.33, 31.26], [-1.02, 3.67, 31.33], [-3.52, 2.75, 29.7], [1.44, 4.51, 29.79], [-1.46, 5.36, 28.17], [-0.57, 1.74, 28.54], [1.73, 7.04, 28.18], [-0.73, 8.61, 28.03], [-3.22, 8.08, 38.97], [-8.4, 6.1, 38.97], [-1.22, 10.43, 37.46], [-5.01, 10.67, 37.46], [1.38, 1.91, 37.5], [-5.81, 7.1, 37.52], [-8.36, 6.22, 35.92], [-3.26, 7.97, 35.92], [-6.32, 8.73, 34.38], [-5.3, 5.47, 34.38], [-3.11, 10.56, 34.36], [4.08, 5.37, 34.36], [-3.27, 7.93, 32.8], [-8.36, 6.21, 32.8], [-1.23, 10.36, 31.11], [-5.01, 10.54, 31.29], [1.41, 1.91, 31.3], [-5.84, 7.07, 31.26], [-8.36, 6.15, 29.71], [-3.39, 7.78, 29.57], [-6.48, 8.87, 28.15], [-5.43, 5.2, 28.45], [-3.27, 10.36, 28.27], [3.99, 5.15, 28.23]], "relaxed_positions_A": [[-1.37, 9.85, 7.11], [-2.99, 7.42, 7.28], [-7.17, 5.19, 8.14], [-2.15, 6.93, 8.62], [-1.87, 10.36, 8.58], [-1.96, 8.64, 9.23], [-3.42, 10.67, 9.4], [-5.57, 6.61, 9.41], [-8.14, 6.53, 10.03], [-0.84, 10.73, 9.96], [0.51, 8.64, 10.47], [-4.78, 3.45, 10.93], [0.37, 6.92, 10.93], [-4.71, 5.18, 11.4], [-1.12, 7.25, 11.87], [-2.89, 10.03, 11.87], [-0.41, 10.02, 12.38], [-3.61, 7.25, 12.4], [-7.2, 5.19, 12.85], [-2.1, 6.91, 13.34], [-1.91, 10.37, 13.34], [-2.0, 8.64, 13.82], [-3.39, 10.72, 14.29], [-5.62, 6.56, 14.29], [-8.12, 6.56, 14.78], [-0.89, 10.72, 14.78], [0.49, 8.64, 15.25], [-4.8, 3.46, 15.73], [0.4, 6.91, 15.73], [-4.7, 5.19, 16.22], [-1.09, 7.26, 16.69], [-2.92, 10.02, 16.69], [-0.42, 10.02, 17.17], [-3.58, 7.26, 17.17], [-7.2, 5.19, 17.65], [-2.1, 6.91, 18.13], [-1.91, 10.37, 18.13], [-2.0, 8.64, 18.62], [-3.39, 10.72, 19.09], [-5.62, 6.56, 19.09], [-8.12, 6.56, 19.57], [-0.89, 10.72, 19.57], [0.49, 8.64, 20.04], [-4.8, 3.46, 20.53], [0.4, 6.91, 20.53], [-4.7, 5.18, 21.01], [-1.07, 7.23, 21.54], [-2.93, 10.02, 21.48], [-0.44, 10.06, 21.99], [-3.55, 7.24, 21.99], [-1.83, 12.13, 22.46], [-2.06, 6.92, 23.02], [-1.99, 10.39, 22.94], [-2.01, 8.66, 23.43], [-3.45, 10.72, 23.91], [-5.57, 6.58, 23.91], [-8.01, 6.64, 24.42], [-0.96, 10.79, 24.35], [0.56, 8.65, 24.8], [-4.46, 10.44, 25.56], [-4.59, 6.95, 25.43], [-4.23, 12.31, 25.76], [-1.14, 7.29, 26.39], [-2.85, 10.2, 26.31], [-6.37, 9.85, 7.11], [-7.99, 7.42, 7.28], [2.83, 5.19, 8.14], [-7.15, 6.93, 8.62], [-6.87, 10.36, 8.58], [-6.95, 8.64, 9.23], [1.18, 3.76, 9.4], [4.42, 6.61, 9.41], [1.86, 6.53, 10.03], [-5.83, 10.73, 9.96], [-4.49, 8.64, 10.47], [-4.38, 10.36, 10.93], [-4.62, 6.92, 10.93], [-4.31, 12.09, 11.4], [-6.11, 7.25, 11.87], [1.71, 3.12, 11.87], [-5.41, 10.02, 12.38], [-8.61, 7.25, 12.4], [2.8, 5.19, 12.85], [-7.1, 6.91, 13.34], [2.7, 3.46, 13.34], [-7.0, 8.64, 13.82], [1.21, 3.81, 14.29], [4.38, 6.56, 14.29], [1.88, 6.56, 14.78], [-5.89, 10.72, 14.78], [-4.5, 8.64, 15.25], [-4.4, 10.37, 15.73], [-4.6, 6.91, 15.73], [-4.3, 12.1, 16.22], [-6.08, 7.26, 16.69], [1.68, 3.11, 16.69], [-5.42, 10.02, 17.17], [-8.58, 7.26, 17.17], [2.8, 5.19, 17.65], [-7.1, 6.91, 18.13], [2.7, 3.46, 18.13], [-7.0, 8.64, 18.62], [1.21, 3.81, 19.09], [4.38, 6.56, 19.09], [1.88, 6.56, 19.57], [-5.89, 10.72, 19.57], [-4.5, 8.64, 20.04], [-4.4, 10.37, 20.53], [-4.6, 6.91, 20.53], [-4.31, 12.1, 21.02], [-6.07, 7.28, 21.48], [1.68, 3.1, 21.5], [-5.39, 10.01, 21.96], [-8.58, 7.27, 21.99], [2.77, 5.17, 22.34], [-7.04, 6.94, 22.93], [-6.84, 10.39, 22.92], [-6.95, 8.67, 23.42], [1.29, 3.89, 23.89], [4.35, 6.48, 23.73], [1.86, 6.51, 24.34], [-5.88, 10.76, 24.37], [-4.53, 8.67, 25.0], [0.23, 3.37, 25.16], [-0.02, 0.06, 25.02], [0.09, 4.97, 25.9], [-6.11, 7.04, 26.36], [1.05, 2.6, 26.48], [-1.77, 2.94, 7.11], [2.01, 7.42, 7.28], [-2.17, 5.19, 8.14], [2.84, 6.93, 8.62], [-2.27, 3.44, 8.58], [-2.35, 1.73, 9.23], [-3.82, 3.76, 9.4], [-0.57, 6.61, 9.41], [-3.14, 6.53, 10.03], [-1.23, 3.81, 9.96], [0.11, 1.72, 10.47], [0.22, 3.45, 10.93], [5.37, 6.92, 10.93], [0.29, 5.18, 11.4], [3.88, 7.25, 11.87], [-3.29, 3.12, 11.87], [-0.81, 3.11, 12.38], [1.39, 7.25, 12.4], [-2.2, 5.19, 12.85], [2.89, 6.91, 13.34], [-2.3, 3.46, 13.34], [-2.4, 1.73, 13.82], [-3.78, 3.81, 14.29], [-0.62, 6.56, 14.29], [-3.12, 6.56, 14.78], [-1.28, 3.81, 14.78], [0.1, 1.73, 15.25], [0.2, 3.46, 15.73], [0.0, 0.0, 15.73], [0.3, 5.19, 16.22], [3.91, 7.26, 16.69], [-3.32, 3.11, 16.69], [-0.82, 3.11, 17.17], [1.41, 7.26, 17.17], [-2.2, 5.19, 17.65], [2.89, 6.91, 18.13], [-2.3, 3.46, 18.13], [-2.4, 1.73, 18.62], [-3.78, 3.81, 19.09], [-0.62, 6.56, 19.09], [-3.12, 6.56, 19.57], [-1.28, 3.81, 19.57], [0.1, 1.73, 20.04], [0.2, 3.46, 20.53], [0.0, 0.0, 20.53], [0.29, 5.18, 21.01], [3.88, 7.27, 21.45], [-3.32, 3.1, 21.49], [-0.81, 3.11, 21.99], [1.37, 7.28, 21.97], [-2.17, 5.17, 22.55], [2.82, 6.88, 22.88], [-2.31, 3.42, 22.92], [2.97, 8.6, 23.39], [-3.77, 3.77, 23.91], [-0.59, 6.56, 24.0], [-3.11, 6.61, 24.47], [-1.35, 3.67, 24.43], [0.15, 1.73, 24.37], [0.47, 10.34, 25.19], [0.48, 6.92, 25.56], [-4.61, 5.09, 25.79], [-0.94, 0.74, 26.28], [-0.22, 10.04, 26.76], [1.55, 4.52, 38.95], [-3.62, 2.54, 38.95], [3.55, 6.86, 37.43], [-0.24, 7.11, 37.43], [-3.44, 5.26, 37.47], [-1.04, 3.53, 37.49], [-3.58, 2.65, 35.89], [1.51, 4.41, 35.89], [-1.55, 5.16, 34.35], [-0.52, 1.9, 34.35], [1.66, 6.99, 34.33], [-0.74, 8.72, 34.33], [1.51, 4.4, 32.81], [-3.61, 2.66, 32.77], [3.54, 6.82, 31.14], [-0.29, 7.1, 31.18], [-3.46, 5.24, 31.22], [-1.06, 3.56, 31.29], [-3.55, 2.66, 29.69], [1.42, 4.42, 29.77], [-1.57, 5.33, 28.12], [-0.56, 1.77, 28.45], [1.75, 6.98, 28.16], [-0.73, 8.54, 28.04], [-3.25, 7.97, 38.95], [-8.42, 5.99, 38.95], [-1.25, 10.32, 37.43], [-5.04, 10.57, 37.43], [1.36, 1.8, 37.47], [-5.84, 6.99, 37.49], [-8.38, 6.11, 35.89], [-3.29, 7.86, 35.89], [-6.35, 8.62, 34.35], [-5.32, 5.36, 34.35], [-3.14, 10.45, 34.33], [4.06, 5.26, 34.33], [-3.29, 7.82, 32.8], [-8.38, 6.12, 32.78], [-1.33, 10.31, 31.14], [-5.0, 10.45, 31.32], [1.35, 1.8, 31.27], [-5.86, 6.98, 31.23], [-8.38, 6.1, 29.67], [-3.39, 7.75, 29.61], [-6.42, 8.81, 28.14], [-5.33, 5.23, 28.32], [-3.26, 10.31, 28.24], [4.0, 5.08, 28.16]], "largest_force_eV_per_A": 0.207}, "notes_on_the_results": {"warnings": ["The joined cell has rearranged, moving an atom of F in AlF₃ by 2.3 Å, and another search could end elsewhere."]}, "run_times": ["structure search with the learned potential PET-MAD and D3 (240 atoms): 1,374 s on 16 vCPUs (AMD EPYC).", "r²SCAN+rVV10 potentials and edges of a bulk crystal in our DFT code (8 atoms): 9 s on 16 vCPUs (AMD EPYC).", "HSE06 band edges of a bulk crystal in our DFT code (8 atoms): 10 s on 16 vCPUs (Intel Xeon).", "r²SCAN+rVV10 relaxation of a slab in our DFT code, 7 runs (48 to 240 atoms): 49 to 1,859 s each on 16 vCPUs (AMD EPYC, Intel Xeon).", "r²SCAN+rVV10 single point of a slab in our DFT code, 3 runs (240 atoms): 223 to 261 s each on 60 vCPUs (Intel Xeon).", "r²SCAN+rVV10 single point of a slab in our DFT code, 4 runs (48 to 192 atoms): 50 to 215 s each on 16 vCPUs (AMD EPYC, Intel Xeon)."]}